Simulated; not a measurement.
{"material": "P6/mmm YGa₂(11-20) on P-1 Fe₃Al₂Si₃(001)", "family": "metals on semiconductors and insulators", "design": {"substrate": "Fe3Al2Si3", "film": "YGa2", "fit": 1}, "method": "One abrupt interface between two stoichiometric slabs in vacuum, at 0 K, with the film strained to the substrate. Indices are on the axes of each space group's standard setting. Each crystal was relaxed beforehand in r²SCAN+rVV10 in VASP. The learned potential PET-MAD ranked its faces and endings, and with D3 chose the arrangement, and but for magnetic metals and some other magnets set the film's thinning and inner displacements and each slab's far face, which DFT holds as they are. r²SCAN+rVV10 in our DFT code (PAW, 480 eV, dipole correction) relaxed up to 6 Å on each side of the interface, and the same atoms of each slab alone, for up to three pairs of endings. The values are those of the pair with the highest work of separation less the cost of its two cuts, which is the potential's less what the bare slabs gain in DFT. Band edges are those of the unstrained bulk crystals in HSE06, plus any spin–orbit shift from r²SCAN in VASP, lined up by the atoms' potentials in each slab's middle, and followed to the interface along any field there.", "check_against_measurements": {"summary": "The barriers were compared with published measurements on 249 pairs, whatever face was measured and with a pair's two barriers related by its measured gap, and were 0.45 eV off for electrons and 0.53 for holes (root mean square), with the largest misses on wide gaps. Their differences between two substrates under one metal beat predicting none, though for electrons only narrowly without the gaps of over 5 eV, but those between two metals on one substrate didn't: they were 0.44 eV off against 0.38, though 70% of those measured at 0.2 eV or more had the right sign. The works were compared with those of 62 pairs, mostly from liquid drops on ceramics or glass and then raised by 28% (the median by which the solid metals' calculated surface energies exceed their liquids' measured surface tensions), and were 0.76 J/m² too high on average, most of all on nitrides, SiC and diamond, and their differences were worse than predicting none (1.04 against 0.54 J/m²). The dipole is unchecked. Where two metals' barriers were calculated to differ by 0.65 eV or more, the measured difference was typically a third of that, so a ranking of metals is the calculation's, and may not hold in real contacts. The 25 electron barriers that were calculated at 0.6 eV or less, with 1.5 eV or more for holes, were 0.5 eV too low on average. About a fifth of the library was added after this comparison: most of its magnets, ordered alloys and semimetals, every crystal of over 24 atoms, and those with Pr, Nd or a noble gas. Eleven electron barriers with those metals, seven of them Cr's, were then 0.77 eV off, or 0.43 without Cr on BN, which was 2.2 eV too low. Three more were stopped unfinished.", "properties": {"electron barrier": {"bar": "missed, with an error in a change of substrate of 0.63 eV, against a bar of 0.40 and 1.31 for predicting no change", "least_change_taken_as_resolved": "0.65 eV"}, "hole barrier": {"bar": "missed, with an error in a change of substrate of 0.80 eV, against a bar of 0.40 and 1.71 for predicting no change", "least_change_taken_as_resolved": "0.8 eV"}}, "failed": {"a barrier's change between two metals on one substrate": "an error of 0.44 eV, against a bar of 0.40 and 0.38 for predicting no change", "work of separation": "an error in a change of 1.04 J/m², against a bar of 0.45 and 0.54 for predicting no change"}}, "known_limit": "Against measurements of liquid metals on crystals with a gap, this method's works of separation did worse than predicting no change. They are those of ideal, clean faces, and can be many times the measured ones, above all on diamond, SiC and nitrides.", "warnings": ["Nothing tests how far the two crystals would react in time, or whether this interface could be grown. Other faces, endings or oxygen contents can give very different values."], "caution": "Some of these results are doubtful; see the notes after them.", "substrate": {"formula": "Fe3Al2Si3", "space_group": "P-1", "lattice_lengths_A": [4.556, 6.258, 7.379], "face": "(001)", "cells_in_the_ending": 1, "outer_planes_before_relaxing": "Al, Fe at 0.7 Å, Si at 1.1 Å, FeAl at 2.1 Å", "on_the_relaxed_bare_face": "each element's outermost atom lies at a depth of 0.0 Å for Al, 0.5 Å for Fe and 0.9 Å for Si", "hse06_gap_eV": 1.0, "r2scan_rvv10_gap_without_spin_orbit_coupling_eV": 0.41, "spin_orbit_coupling_included": false, "bare_ionisation_energy_eV": 4.73, "bare_electron_affinity_eV": 3.72}, "film": {"formula": "YGa2", "space_group": "P6/mmm", "lattice_lengths_A": [4.164, 4.164, 4.111], "face": "(11-20)", "cells_in_the_ending": 1, "outer_planes_before_relaxing": "YGa₂, YGa₂ at 2.1 Å", "on_the_relaxed_bare_face": "each element's outermost atom lies at a depth of 0.0 Å for Ga and 0.3 Å for Y", "note": "The lattice lengths are the unstrained crystal's, and the bare levels the strained film's.", "bare_work_function_eV": 4.36}, "fit": "3 cells of YGa₂(11-20) on 3 of Fe₃Al₂Si₃(001), with [1-100] along [110], in 84.1 Å² and 246 atoms; the film is strained by −1.1% and −4.5% in the plane and +1.9% along its normal", "values": {"electron_barrier_eV": 0.83, "hole_barrier_eV": 0.17, "work_of_separation_J_per_m2": 2.85, "shortest_distance_across_A": 2.34, "interface_dipole_eV": -0.2}, "standard_errors": {"electron_barrier_eV": 0.2, "hole_barrier_eV": 0.2, "interface_dipole_eV": 0.2}, "definitions": {"electron_barrier_eV": "The substrate's conduction edge less the Fermi level.", "hole_barrier_eV": "The Fermi level less the substrate's valence edge.", "work_of_separation_J_per_m2": "The energy to part the interface into two relaxed slabs, with the film still strained.", "shortest_distance_across_A": "The shortest distance between an atom of the substrate and one of the film.", "interface_dipole_eV": "How far joining raises the film's levels against the substrate's, from where a common vacuum level puts them.", "standard_errors": "Rough allowances for tied endings, a field in a slab, charge in r²SCAN's bands or a semimetal's gap on the k-mesh. They aren't statistical, and leave out the method's own error."}, "search": ["the learned potential PET-MAD, with D3's dispersion, relaxed 32 placings, and has a work of separation of 3.05 J/m² for this one", "Fe₃Al₂Si₃ ends, before relaxing and in one cell of its face, in Al, Fe at 0.7 Å, Si at 1.1 Å, FeAl at 2.1 Å", "YGa₂ ends, before relaxing and in one cell of its face, in YGa₂, YGa₂ at 2.1 Å"], "other_endings": [], "bonding": "shortest distance across 2.34 Å (Ga–Fe, the film's atom first); contacts within 1.17 times their covalent radii and 0.7 Å of both atoms' shortest: Ga–Fe 7.1 per nm² at 2.34–2.91 Å, Ga–Al 5.9 per nm² at 2.51–2.74 Å, Ga–Si 1.2 per nm² at 2.53 Å, Y–Fe 4.8 per nm² at 2.93–3.00 Å, Y–Si 3.6 per nm² at 3.01–3.20 Å, Y–Al 5.9 per nm² at 3.02–3.40 Å", "structure": {"cell_A": [[3.4, 6.15, 0.0], [-10.267, 6.15, 0.0], [0.0, 0.0, 53.76]], "symbols": "Al Fe Si Fe Al Si Fe Si Si Fe Si Al Fe Si Fe Al Al Fe Si Fe Al Si Fe Si Si Fe Si Al Fe Si Fe Al Al Fe Si Fe Al Si Fe Si Si Fe Si Al Fe Si Fe Al Al Fe Si Fe Al Si Fe Si Si Fe Si Al Fe Si Fe Al Al Fe Si Fe Al Si Fe Si Si Fe Si Al Fe Si Fe Al Al Fe Si Fe Al Si Fe Si Si Fe Si Al Fe Si Fe Al Al Fe Si Fe Al Si Fe Si Si Fe Si Al Fe Si Fe Al Al Fe Si Fe Al Si Fe Si Si Fe Si Al Fe Si Fe Al Al Fe Si Fe Al Si Fe Si Si Fe Si Al Fe Si Fe Al Al Fe Si Fe Al Si Fe Si Si Fe Si Al Fe Si Fe Al Al Fe Si Fe Al Si Fe Si Si Fe Si Al Fe Si Fe Al Al Fe Si Fe Al Si Fe Si Si Fe Si Al Fe Si Fe Al Y Ga Ga Y Ga Ga Y Ga Ga Y Ga Ga Y Ga Ga Y Ga Ga Y Ga Ga Y Ga Ga Y Ga Ga Y Ga Ga Y Ga Ga Y Ga Ga Y Ga Ga Y Ga Ga Y Ga Ga Y Ga Ga Y Ga Ga Y Ga Ga", "substrate_atoms": 192, "positions_from_the_learned_potential_A": [[-5.11, 8.96, 7.1], [-2.84, 8.93, 7.59], [-6.36, 10.94, 7.92], [-7.4, 4.82, 8.66], [-1.92, 7.15, 8.79], [-4.09, 8.78, 9.45], [-6.38, 9.69, 9.94], [-8.63, 5.76, 10.19], [-6.36, 5.31, 10.7], [-5.17, 7.49, 11.05], [-2.86, 8.38, 11.54], [-5.21, 9.96, 12.01], [-3.0, 6.22, 12.28], [-5.22, 6.43, 13.1], [-4.01, 8.36, 13.48], [-6.54, 4.41, 13.53], [-1.73, 8.6, 14.2], [-5.41, 10.81, 14.25], [-3.05, 6.59, 14.63], [-5.27, 6.79, 15.44], [-4.2, 9.22, 15.71], [-6.54, 10.79, 16.23], [-7.65, 5.51, 16.68], [-1.93, 7.67, 17.04], [-4.21, 7.28, 17.48], [-3.05, 9.43, 17.85], [-5.31, 10.31, 18.3], [-6.5, 5.73, 18.81], [-5.43, 8.16, 19.08], [-3.09, 8.36, 19.89], [-6.44, 10.29, 20.27], [-4.41, 6.34, 20.33], [-4.16, 10.53, 21.0], [-2.13, 6.59, 21.05], [-5.48, 8.52, 21.43], [-3.14, 8.72, 22.24], [-6.63, 11.15, 22.51], [-3.26, 6.57, 23.03], [-5.52, 7.44, 23.48], [-4.36, 9.6, 23.84], [-2.08, 9.21, 24.28], [-5.48, 11.36, 24.64], [-6.58, 6.09, 25.09], [-4.37, 7.66, 25.61], [-3.3, 10.09, 25.88], [-5.52, 10.29, 26.69], [-7.71, 6.07, 27.07], [-2.29, 8.27, 27.12], [-5.43, 6.31, 27.79], [-4.56, 8.52, 27.85], [-6.75, 4.3, 28.23], [-5.56, 10.65, 29.03], [-3.36, 6.92, 29.31], [-5.7, 8.5, 29.79], [-3.38, 9.4, 30.26], [-5.63, 5.44, 30.61], [-7.89, 4.96, 31.1], [-2.2, 7.17, 31.41], [-4.46, 8.14, 31.88], [-5.42, 3.65, 32.52], [-9.08, 5.93, 32.64], [-6.82, 6.12, 33.44], [-5.7, 8.06, 33.81], [-3.41, 8.19, 34.25], [0.6, 2.81, 7.1], [-7.39, 8.93, 7.59], [-0.65, 4.8, 7.92], [1.71, 4.82, 8.66], [-6.48, 7.15, 8.79], [-8.64, 8.78, 9.45], [-0.67, 3.54, 9.94], [0.48, 5.76, 10.19], [2.76, 5.31, 10.7], [0.54, 1.34, 11.05], [-7.41, 8.38, 11.54], [0.5, 3.81, 12.01], [-7.56, 6.22, 12.28], [-9.77, 6.43, 13.1], [-8.56, 8.36, 13.48], [-7.69, 10.56, 13.53], [-6.28, 8.6, 14.2], [0.3, 4.66, 14.25], [-7.6, 6.59, 14.63], [-9.82, 6.79, 15.44], [1.51, 3.07, 15.71], [-0.83, 4.64, 16.23], [1.46, 5.51, 16.68], [-6.49, 7.67, 17.04], [-8.76, 7.28, 17.48], [-7.6, 9.43, 17.85], [0.4, 4.16, 18.3], [2.62, 5.73, 18.81], [0.28, 2.01, 19.08], [-7.65, 8.36, 19.89], [-0.73, 4.14, 20.27], [-8.97, 6.34, 20.33], [1.55, 4.38, 21.0], [-6.69, 6.59, 21.05], [0.23, 2.37, 21.43], [-7.7, 8.72, 22.24], [-0.92, 5.0, 22.51], [-7.82, 6.57, 23.03], [0.19, 1.29, 23.48], [1.35, 3.45, 23.84], [-6.64, 9.21, 24.28], [0.23, 5.21, 24.64], [2.53, 6.09, 25.09], [-8.93, 7.66, 25.61], [-7.86, 10.09, 25.88], [0.19, 4.14, 26.69], [1.4, 6.07, 27.07], [-6.84, 8.27, 27.12], [-9.99, 6.31, 27.79], [1.15, 2.37, 27.85], [2.36, 4.3, 28.23], [0.13, 4.49, 29.05], [-7.91, 6.92, 29.32], [0.04, 2.34, 29.84], [-7.96, 9.4, 30.27], [-6.77, 11.55, 30.62], [1.19, 5.02, 31.07], [-6.72, 7.22, 31.4], [-8.94, 8.09, 31.98], [-6.71, 9.67, 32.45], [-0.1, 5.83, 32.69], [2.42, 5.86, 33.29], [-0.12, 1.81, 33.76], [1.01, 3.85, 33.75], [-3.95, 2.81, 7.1], [-1.68, 2.78, 7.59], [-5.21, 4.8, 7.92], [-2.84, 4.82, 8.66], [-0.76, 1.0, 8.79], [-2.93, 2.63, 9.45], [-5.23, 3.54, 9.94], [-4.08, 5.76, 10.19], [-1.8, 5.31, 10.7], [-0.62, 7.49, 11.05], [-1.7, 2.23, 11.54], [-4.05, 3.81, 12.01], [1.55, 6.22, 12.28], [-0.66, 6.43, 13.1], [-2.85, 2.21, 13.48], [-1.98, 4.41, 13.53], [-0.57, 2.45, 14.2], [-4.26, 4.66, 14.25], [1.51, 6.59, 14.63], [-0.71, 6.79, 15.44], [-3.04, 3.07, 15.71], [-5.39, 4.64, 16.23], [-3.09, 5.51, 16.68], [-0.78, 1.52, 17.04], [0.35, 7.28, 17.48], [-1.89, 3.28, 17.85], [-4.15, 4.16, 18.3], [-1.94, 5.73, 18.81], [-0.87, 8.16, 19.08], [-1.94, 2.21, 19.89], [-5.28, 4.14, 20.27], [0.14, 6.34, 20.33], [-3.0, 4.38, 21.0], [2.42, 6.59, 21.05], [-0.92, 8.52, 21.43], [-1.99, 2.57, 22.24], [-5.47, 5.0, 22.51], [1.3, 6.57, 23.03], [-0.97, 7.44, 23.48], [-3.21, 3.45, 23.84], [-0.93, 3.06, 24.28], [-4.32, 5.21, 24.64], [-2.03, 6.09, 25.09], [0.19, 7.66, 25.61], [-2.15, 3.94, 25.88], [-4.37, 4.14, 26.69], [-3.16, 6.07, 27.07], [-1.13, 2.12, 27.12], [-0.88, 6.31, 27.79], [-3.4, 2.37, 27.85], [-2.2, 4.3, 28.23], [-4.42, 4.5, 29.04], [1.21, 6.94, 29.3], [-1.17, 8.49, 29.79], [-2.28, 3.23, 30.28], [-1.09, 5.39, 30.62], [-3.37, 5.0, 31.11], [-1.04, 1.01, 31.39], [0.03, 8.01, 31.83], [-1.21, 3.46, 32.46], [-4.61, 5.98, 32.66], [-2.36, 5.91, 33.49], [-1.2, 7.97, 33.74], [-2.4, 1.5, 34.26], [0.52, 6.78, 46.37], [-2.34, 5.84, 46.66], [-3.44, 3.62, 46.66], [-1.17, 3.7, 44.34], [-4.02, 2.73, 44.35], [-1.76, 6.73, 44.36], [0.52, 6.78, 42.2], [-2.33, 5.79, 42.19], [-3.45, 3.68, 42.19], [-1.18, 3.69, 40.03], [-4.09, 2.72, 40.06], [-1.72, 6.71, 40.02], [0.55, 6.79, 38.03], [-2.47, 5.88, 37.84], [-3.42, 3.66, 37.92], [-1.11, 3.66, 35.9], [-4.1, 2.77, 35.81], [-1.43, 6.55, 35.73], [-2.9, 8.83, 46.37], [-5.76, 7.89, 46.66], [-6.87, 5.67, 46.66], [-4.6, 5.75, 44.34], [-7.44, 4.78, 44.35], [-5.19, 8.78, 44.36], [-2.9, 8.83, 42.2], [-5.76, 7.84, 42.19], [-6.87, 5.73, 42.19], [-4.61, 5.77, 40.04], [-7.46, 4.83, 40.0], [-5.13, 8.83, 40.09], [-2.93, 8.84, 38.03], [-5.89, 7.82, 38.03], [-6.87, 5.64, 37.72], [-4.73, 5.67, 35.61], [-5.63, 10.83, 34.7], [-5.12, 8.78, 35.98], [-6.32, 10.88, 46.37], [1.09, 3.79, 46.66], [-0.02, 1.57, 46.66], [-8.02, 7.8, 44.34], [-0.59, 0.68, 44.35], [1.66, 4.68, 44.36], [-6.32, 10.88, 42.2], [1.09, 3.74, 42.19], [-0.02, 1.63, 42.19], [-8.01, 7.8, 40.11], [-0.56, 0.62, 40.08], [1.66, 4.72, 40.08], [-6.28, 10.9, 37.92], [1.24, 3.65, 37.99], [-0.01, 1.64, 37.99], [-8.0, 7.83, 35.6], [-0.42, 0.63, 35.82], [1.51, 4.88, 35.94]], "relaxed_positions_A": [[-5.11, 8.96, 7.1], [-2.84, 8.93, 7.59], [-6.36, 10.94, 7.92], [-7.4, 4.82, 8.66], [-1.92, 7.15, 8.79], [-4.09, 8.78, 9.45], [-6.38, 9.69, 9.94], [-8.63, 5.76, 10.19], [-6.36, 5.31, 10.7], [-5.17, 7.49, 11.05], [-2.86, 8.38, 11.54], [-5.21, 9.96, 12.01], [-3.0, 6.22, 12.28], [-5.22, 6.43, 13.1], [-4.01, 8.36, 13.48], [-6.54, 4.41, 13.53], [-1.73, 8.6, 14.2], [-5.41, 10.81, 14.25], [-3.05, 6.59, 14.63], [-5.27, 6.79, 15.44], [-4.2, 9.22, 15.71], [-6.54, 10.79, 16.23], [-7.65, 5.51, 16.68], [-1.93, 7.67, 17.04], [-4.21, 7.28, 17.48], [-3.05, 9.43, 17.85], [-5.31, 10.31, 18.3], [-6.5, 5.73, 18.81], [-5.43, 8.16, 19.08], [-3.09, 8.36, 19.89], [-6.44, 10.29, 20.27], [-4.41, 6.34, 20.33], [-4.16, 10.53, 21.0], [-2.13, 6.59, 21.05], [-5.48, 8.52, 21.43], [-3.14, 8.72, 22.24], [-6.63, 11.15, 22.51], [-3.26, 6.57, 23.03], [-5.52, 7.44, 23.48], [-4.36, 9.6, 23.84], [-2.08, 9.21, 24.28], [-5.48, 11.36, 24.64], [-6.58, 6.09, 25.09], [-4.37, 7.66, 25.61], [-3.3, 10.09, 25.88], [-5.52, 10.29, 26.69], [-7.71, 6.07, 27.07], [-2.29, 8.27, 27.12], [-5.43, 6.31, 27.79], [-4.56, 8.52, 27.85], [-6.75, 4.3, 28.23], [-5.56, 10.65, 29.03], [-3.35, 6.93, 29.31], [-5.69, 8.51, 29.79], [-3.37, 9.39, 30.27], [-5.65, 5.41, 30.62], [-7.89, 4.96, 31.11], [-2.19, 7.15, 31.43], [-4.47, 8.1, 31.86], [-5.45, 3.61, 32.51], [-9.09, 5.89, 32.66], [-6.85, 6.13, 33.42], [-5.68, 8.03, 33.85], [-3.43, 8.12, 34.21], [0.6, 2.81, 7.1], [-7.39, 8.93, 7.59], [-0.65, 4.8, 7.92], [1.71, 4.82, 8.66], [-6.48, 7.15, 8.79], [-8.64, 8.78, 9.45], [-0.67, 3.54, 9.94], [0.48, 5.76, 10.19], [2.76, 5.31, 10.7], [0.54, 1.34, 11.05], [-7.41, 8.38, 11.54], [0.5, 3.81, 12.01], [-7.56, 6.22, 12.28], [-9.77, 6.43, 13.1], [-8.56, 8.36, 13.48], [-7.69, 10.56, 13.53], [-6.28, 8.6, 14.2], [0.3, 4.66, 14.25], [-7.6, 6.59, 14.63], [-9.82, 6.79, 15.44], [1.51, 3.07, 15.71], [-0.83, 4.64, 16.23], [1.46, 5.51, 16.68], [-6.49, 7.67, 17.04], [-8.76, 7.28, 17.48], [-7.6, 9.43, 17.85], [0.4, 4.16, 18.3], [2.62, 5.73, 18.81], [0.28, 2.01, 19.08], [-7.65, 8.36, 19.89], [-0.73, 4.14, 20.27], [-8.97, 6.34, 20.33], [1.55, 4.38, 21.0], [-6.69, 6.59, 21.05], [0.23, 2.37, 21.43], [-7.7, 8.72, 22.24], [-0.92, 5.0, 22.51], [-7.82, 6.57, 23.03], [0.19, 1.29, 23.48], [1.35, 3.45, 23.84], [-6.64, 9.21, 24.28], [0.23, 5.21, 24.64], [2.53, 6.09, 25.09], [-8.93, 7.66, 25.61], [-7.86, 10.09, 25.88], [0.19, 4.14, 26.69], [1.4, 6.07, 27.07], [-6.84, 8.27, 27.12], [-9.99, 6.31, 27.79], [1.15, 2.37, 27.85], [2.36, 4.3, 28.23], [0.13, 4.49, 29.04], [-7.92, 6.92, 29.32], [0.04, 2.35, 29.85], [-7.95, 9.39, 30.28], [-6.78, 11.51, 30.64], [1.19, 5.02, 31.05], [-6.72, 7.2, 31.4], [-8.98, 8.05, 31.96], [-6.72, 9.62, 32.46], [-0.08, 5.82, 32.7], [2.4, 5.85, 33.29], [-0.11, 1.77, 33.78], [1.03, 3.83, 33.75], [-3.95, 2.81, 7.1], [-1.68, 2.78, 7.59], [-5.21, 4.8, 7.92], [-2.84, 4.82, 8.66], [-0.76, 1.0, 8.79], [-2.93, 2.63, 9.45], [-5.23, 3.54, 9.94], [-4.08, 5.76, 10.19], [-1.8, 5.31, 10.7], [-0.62, 7.49, 11.05], [-1.7, 2.23, 11.54], [-4.05, 3.81, 12.01], [1.55, 6.22, 12.28], [-0.66, 6.43, 13.1], [-2.85, 2.21, 13.48], [-1.98, 4.41, 13.53], [-0.57, 2.45, 14.2], [-4.26, 4.66, 14.25], [1.51, 6.59, 14.63], [-0.71, 6.79, 15.44], [-3.04, 3.07, 15.71], [-5.39, 4.64, 16.23], [-3.09, 5.51, 16.68], [-0.78, 1.52, 17.04], [0.35, 7.28, 17.48], [-1.89, 3.28, 17.85], [-4.15, 4.16, 18.3], [-1.94, 5.73, 18.81], [-0.87, 8.16, 19.08], [-1.94, 2.21, 19.89], [-5.28, 4.14, 20.27], [0.14, 6.34, 20.33], [-3.0, 4.38, 21.0], [2.42, 6.59, 21.05], [-0.92, 8.52, 21.43], [-1.99, 2.57, 22.24], [-5.47, 5.0, 22.51], [1.3, 6.57, 23.03], [-0.97, 7.44, 23.48], [-3.21, 3.45, 23.84], [-0.93, 3.06, 24.28], [-4.32, 5.21, 24.64], [-2.03, 6.09, 25.09], [0.19, 7.66, 25.61], [-2.15, 3.94, 25.88], [-4.37, 4.14, 26.69], [-3.16, 6.07, 27.07], [-1.13, 2.12, 27.12], [-0.88, 6.31, 27.79], [-3.4, 2.37, 27.85], [-2.2, 4.3, 28.23], [-4.41, 4.5, 29.04], [1.21, 6.94, 29.29], [-1.16, 8.5, 29.8], [-2.26, 3.22, 30.29], [-1.1, 5.34, 30.66], [-3.38, 5.0, 31.1], [-1.04, 0.98, 31.39], [0.03, 7.99, 31.84], [-1.22, 3.44, 32.51], [-4.6, 5.95, 32.66], [-2.35, 5.9, 33.47], [-1.21, 7.96, 33.79], [-2.4, 1.47, 34.25], [0.53, 6.76, 46.42], [-2.33, 5.82, 46.71], [-3.44, 3.6, 46.7], [-1.17, 3.69, 44.38], [-4.01, 2.72, 44.4], [-1.76, 6.71, 44.4], [0.53, 6.76, 42.25], [-2.33, 5.77, 42.23], [-3.44, 3.66, 42.23], [-1.17, 3.69, 40.1], [-4.06, 2.71, 40.11], [-1.7, 6.7, 40.09], [0.55, 6.78, 38.06], [-2.48, 5.86, 37.91], [-3.37, 3.63, 37.97], [-1.11, 3.64, 35.9], [-4.04, 2.74, 35.85], [-1.53, 6.55, 35.77], [-2.89, 8.81, 46.42], [-5.75, 7.87, 46.71], [-6.86, 5.65, 46.7], [-4.59, 5.74, 44.38], [-7.43, 4.77, 44.4], [-5.18, 8.76, 44.4], [-2.89, 8.81, 42.25], [-5.75, 7.82, 42.23], [-6.86, 5.71, 42.23], [-4.62, 5.75, 40.11], [-7.47, 4.79, 40.06], [-5.1, 8.77, 40.12], [-2.9, 8.81, 38.05], [-5.97, 7.84, 38.04], [-6.81, 5.59, 37.8], [-4.74, 5.61, 35.57], [-5.73, 10.81, 34.72], [-5.11, 8.76, 36.0], [-6.32, 10.86, 46.42], [1.09, 3.77, 46.71], [-0.02, 1.55, 46.7], [-8.01, 7.79, 44.38], [-0.59, 0.67, 44.4], [1.66, 4.66, 44.4], [-6.32, 10.86, 42.25], [1.09, 3.72, 42.23], [-0.02, 1.61, 42.23], [-8.02, 7.79, 40.19], [-0.56, 0.62, 40.13], [1.65, 4.72, 40.13], [-6.28, 10.89, 37.97], [1.26, 3.64, 38.04], [-0.01, 1.64, 38.04], [-8.02, 7.84, 35.62], [-0.46, 0.65, 35.89], [1.51, 4.86, 35.99]], "largest_force_eV_per_A": 0.024}, "notes_on_the_results": {"warnings": ["Alone, the slab of Fe₃Al₂Si₃ has states deep in its gap, as a face that isn't fully reconstructed does. Its bare levels, the dipole and the work may therefore be far from a real surface's, and so may the line-up where the crystals hardly bond.", "The Fermi level has reached r²SCAN's own valence band, whose carriers hold it back, so the barriers are less sure. The edges are read just behind the relaxed atoms.", "The joined cell has rearranged, moving an atom of Al in Fe₃Al₂Si₃ by 2.4 Å and an atom of Ga in YGa₂ by 2.0 Å, and another search could end elsewhere."]}, "run_times": ["structure search with the learned potential PET-MAD and D3 (246 atoms): 626 s on 16 vCPUs (AMD EPYC).", "r²SCAN+rVV10 potentials and edges of a bulk crystal in our DFT code (16 atoms): 7 s on 16 vCPUs (AMD EPYC).", "HSE06 band edges of a bulk crystal in our DFT code (16 atoms): 9 s on 16 vCPUs (AMD EPYC).", "r²SCAN+rVV10 relaxation of a slab in our DFT code, 3 runs (54 to 246 atoms): 64 to 718 s each on 16 vCPUs (Intel Xeon).", "r²SCAN+rVV10 single point of a slab in our DFT code (246 atoms): 436 s on 60 vCPUs (AMD EPYC).", "r²SCAN+rVV10 single point of a slab in our DFT code, 2 runs (54 to 192 atoms): 85 to 527 s each on 16 vCPUs (Intel Xeon)."]}